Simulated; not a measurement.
{"material": "F-43m InSb(100) on Fm-3m PbS(100)", "family": "junctions of semiconductors and insulators", "design": {"substrate": "PbS", "film": "InSb", "fit": 1}, "method": "One abrupt interface between two stoichiometric slabs in vacuum, at 0 K, with the film strained to the substrate. Indices are on the axes of each space group's standard setting. Each crystal was relaxed beforehand in r²SCAN+rVV10 in VASP. The learned potential PET-MAD ranked its faces and endings, and with D3 chose the arrangement, and but for magnetic metals and some other magnets set the film's thinning and inner displacements and each slab's far face, which DFT holds as they are. r²SCAN+rVV10 in our DFT code (PAW, 480 eV, dipole correction) relaxed up to 6 Å on each side of the interface, and the same atoms of each slab alone, for up to three pairs of endings. The values are those of the pair with the highest work of separation less the cost of its two cuts, which is the potential's less what the bare slabs gain in DFT. Band edges are those of the unstrained bulk crystals in HSE06, plus any spin–orbit shift, lined up by the atoms' potentials in each slab's middle, and followed to the interface along any field there. The spin–orbit shifts of PbS and InSb are HSE06's own, on that build. They're how far the whole zone's edges move, against the mean potential, when the coupling is turned on.", "check_against_measurements": {"summary": "The valence offsets were compared with published measurements on 103 pairs, whatever face was measured, and the conduction offsets on 40, many of them derived from measured gaps. They were 0.91 and 0.93 eV off (root mean square). Half of the valence offsets were within 0.38 eV, but 19 missed by over 1 eV, and the worst by 3.9 eV. Sorted afterwards, those with a face that is said to be made neutral by a partly filled plane, or with a warning of a field, did no better than predicting no change, and those with a gap of over 6 eV were about 1.2 eV off. The work and the dipole are unchecked. About a fifth of the library was added after this comparison: most of its magnets, ordered alloys and semimetals, every crystal of over 24 atoms, and those with Pr, Nd or a noble gas.", "properties": {"valence offset": {"bar": "missed, with a mean error in a change of 0.92 eV, against a bar of 0.35 and 1.76 for predicting no change", "least_change_taken_as_resolved": "0.95 eV"}, "conduction offset": {"bar": "missed, with a mean error in a change of 0.70 eV, against a bar of 0.35 and 1.42 for predicting no change", "least_change_taken_as_resolved": "0.95 eV"}}}, "known_limit": "Our DFT code often warns that a k-mesh, which is shifted off Γ, lacks the crystal's symmetry. For 107 bulk crystals with that warning, the HSE06 gaps were within 0.1 eV of VASP's. Its effect on the slabs is untested.", "warnings": ["Nothing tests how far the two crystals would react in time, or whether this interface could be grown. Other faces, endings or oxygen contents can give very different values."], "caution": "Some of these results are doubtful; see the notes after them.", "substrate": {"formula": "PbS", "space_group": "Fm-3m", "lattice_lengths_A": [5.944, 5.944, 5.944], "face": "(100)", "cells_in_the_ending": 1, "outer_planes_before_relaxing": "PbS, PbS at 3.0 Å", "on_the_relaxed_bare_face": "each element's outermost atom lies at a depth of 0.0 Å for Pb and 0.0 Å for S", "hse06_gap_eV": 0.3, "r2scan_rvv10_gap_without_spin_orbit_coupling_eV": 0.59, "spin_orbit_coupling_included": true, "bare_ionisation_energy_eV": 4.41, "bare_electron_affinity_eV": 4.1}, "film": {"formula": "InSb", "space_group": "F-43m", "lattice_lengths_A": [6.528, 6.528, 6.528], "face": "(100)", "cells_in_the_ending": 2, "outer_planes_before_relaxing": "In, Sb₂ at 1.6 Å", "on_the_relaxed_bare_face": "each element's outermost atom lies at a depth of 0.0 Å for In and 0.1 Å for Sb", "note": "The lattice lengths are the unstrained crystal's, and the bare levels the strained film's.", "hse06_gap_eV": 0.06, "r2scan_rvv10_gap_without_spin_orbit_coupling_eV": 0.09, "spin_orbit_coupling_included": true, "bare_ionisation_energy_eV": 4.45, "bare_electron_affinity_eV": 4.39}, "fit": "4 cells of InSb(100) on 5 of PbS(100), with [01-1] along [01-3], in 88.3 Å² and 136 atoms; the film is strained by +1.8% and +1.8% in the plane and −2.1% along its normal", "values": {"valence_offset_eV": null, "conduction_offset_eV": null, "work_of_separation_J_per_m2": 0.49, "shortest_distance_across_A": 2.66, "interface_dipole_eV": null, "alignment": null}, "standard_errors": {}, "definitions": {"valence_offset_eV": "The film's valence edge less the substrate's.", "conduction_offset_eV": "The film's conduction edge less the substrate's.", "work_of_separation_J_per_m2": "The energy to part the interface into two relaxed slabs, with the film still strained.", "shortest_distance_across_A": "The shortest distance between an atom of the substrate and one of the film.", "interface_dipole_eV": "How far joining raises the film's levels against the substrate's, from where a common vacuum level puts them."}, "search": ["the learned potential PET-MAD, with D3's dispersion, relaxed 32 placings of 2 pairs of endings, and has a work of separation of 0.48 J/m² for this one", "PbS ends, before relaxing and in one cell of its face, in PbS, PbS at 3.0 Å", "InSb(100) is made neutral by a partly filled outer plane, and ends, before relaxing and in 2 cells of its face, in In, Sb₂ at 1.6 Å"], "other_endings": null, "bonding": "shortest distance across 2.66 Å (In–S, the film's atom first); contacts within 1.17 times their covalent radii and 0.7 Å of both atoms' shortest: In–S 2.3 per nm² at 2.66 Å, Sb–Pb 2.3 per nm² at 3.23 Å", "structure": {"cell_A": [[4.203, 8.407, 0.0], [-8.407, 4.203, 0.0], [0.0, 0.0, 57.6]], "symbols": "Pb S Pb S Pb S Pb S Pb S Pb S Pb S Pb S Pb S Pb S Pb S Pb S Pb S Pb S Pb S Pb S Pb S Pb S Pb S Pb S Pb S Pb S Pb S Pb S Pb S Pb S Pb S Pb S Pb S Pb S Pb S Pb S Pb S Pb S Pb S Pb S Pb S Pb S Pb S Pb S In Sb Sb In In Sb Sb In In Sb Sb In In Sb Sb In In Sb Sb In In Sb Sb In In Sb Sb In In Sb Sb In In Sb Sb In In Sb Sb In In Sb Sb In In Sb Sb In In Sb Sb In In Sb Sb In", "substrate_atoms": 80, "positions_from_the_learned_potential_A": [[-2.1, 6.31, 7.13], [-4.2, 4.21, 7.18], [-4.2, 4.2, 9.95], [-2.1, 6.3, 9.91], [-2.1, 6.3, 13.06], [-4.2, 4.2, 13.06], [-4.2, 4.2, 16.03], [-2.1, 6.3, 16.03], [-2.1, 6.3, 19.0], [-4.2, 4.2, 19.0], [-4.2, 4.2, 21.98], [-2.1, 6.3, 21.98], [-2.07, 6.32, 25.03], [-4.19, 4.22, 25.1], [-4.32, 4.07, 27.83], [-2.1, 6.35, 28.08], [-2.1, 10.51, 7.13], [-4.2, 8.41, 7.18], [-4.2, 8.4, 9.95], [-2.1, 10.51, 9.91], [-2.1, 10.51, 13.06], [-4.2, 8.41, 13.06], [-4.2, 8.41, 16.03], [-2.1, 10.51, 16.03], [-2.1, 10.51, 19.0], [-4.2, 8.41, 19.0], [-4.2, 8.41, 21.98], [-2.1, 10.51, 21.98], [-2.09, 10.45, 24.99], [-4.2, 8.4, 25.17], [-4.2, 8.42, 28.07], [-2.08, 10.51, 27.72], [-6.3, 6.31, 7.13], [-8.4, 4.21, 7.18], [-4.2, 12.61, 9.95], [-6.3, 6.3, 9.91], [-6.3, 6.3, 13.06], [0.0, 0.0, 13.06], [0.0, 0.0, 16.03], [-6.3, 6.3, 16.03], [-6.3, 6.3, 19.0], [0.0, 0.0, 19.0], [0.0, 0.0, 21.98], [-6.3, 6.3, 21.98], [-6.32, 6.37, 24.98], [-4.21, 12.59, 25.1], [-8.29, 4.34, 27.83], [-6.33, 6.29, 27.72], [2.11, 6.31, 7.13], [0.01, 4.21, 7.18], [0.0, 4.2, 9.95], [2.11, 6.3, 9.91], [2.1, 6.3, 13.06], [0.0, 4.2, 13.06], [0.0, 4.2, 16.03], [2.1, 6.3, 16.03], [2.1, 6.3, 19.0], [0.0, 4.2, 19.0], [0.0, 4.2, 21.98], [2.1, 6.3, 21.98], [2.07, 6.3, 25.03], [-0.01, 4.24, 24.99], [-0.02, 4.14, 28.09], [2.11, 6.25, 28.09], [-2.1, 2.1, 7.13], [0.01, 8.41, 7.18], [0.0, 8.4, 9.95], [-2.1, 2.1, 9.91], [-2.1, 2.1, 13.06], [0.0, 8.41, 13.06], [0.0, 8.41, 16.03], [-2.1, 2.1, 16.03], [-2.1, 2.1, 19.0], [0.0, 8.41, 19.0], [0.0, 8.41, 21.98], [-2.1, 2.1, 21.98], [-2.1, 2.11, 25.02], [0.01, 8.37, 24.99], [0.02, 8.49, 28.09], [-2.09, 2.1, 27.81], [-0.0, 6.34, 50.41], [-5.11, 6.65, 50.46], [-1.21, 3.93, 50.47], [1.04, 3.18, 48.8], [-3.16, 5.28, 48.8], [-4.22, 3.18, 47.18], [-2.1, 7.37, 47.18], [-0.01, 6.32, 45.6], [-4.21, 8.43, 45.6], [-5.26, 6.32, 44.0], [-1.06, 4.22, 44.0], [1.04, 3.17, 42.4], [-3.16, 5.27, 42.4], [-4.21, 3.17, 40.8], [-2.11, 7.38, 40.8], [-6.32, 4.22, 39.2], [-4.21, 8.43, 39.2], [-5.26, 6.32, 37.6], [-1.06, 4.22, 37.6], [1.04, 3.17, 36.01], [-3.16, 5.27, 36.01], [-4.23, 3.19, 34.4], [-2.11, 7.36, 34.46], [-6.31, 4.22, 32.7], [-2.11, 2.12, 32.84], [-5.41, 6.51, 31.14], [-0.69, 4.04, 31.24], [-2.88, 5.56, 30.49], [-6.31, 4.24, 50.41], [1.2, 8.75, 50.46], [-3.31, 10.23, 50.47], [-1.07, 9.48, 48.8], [3.14, 7.38, 48.8], [2.08, 5.28, 47.18], [0.0, 1.07, 47.18], [-6.32, 4.22, 45.6], [-2.11, 2.12, 45.6], [1.04, 8.43, 44.0], [-3.16, 10.53, 44.0], [-1.06, 9.48, 42.4], [3.14, 7.38, 42.4], [2.09, 5.27, 40.8], [-0.01, 1.07, 40.8], [-0.01, 6.32, 39.2], [-2.11, 2.12, 39.2], [1.04, 8.43, 37.6], [-3.16, 10.53, 37.6], [-1.06, 9.48, 36.01], [3.14, 7.38, 36.01], [2.1, 5.28, 34.46], [0.02, 1.04, 34.4], [-0.01, 6.32, 32.86], [-4.21, 8.42, 32.88], [0.68, 8.59, 31.24], [-3.0, 10.34, 31.14], [2.86, 7.07, 30.49]], "relaxed_positions_A": [[-2.1, 6.31, 7.13], [-4.2, 4.21, 7.18], [-4.2, 4.2, 9.95], [-2.1, 6.3, 9.91], [-2.1, 6.3, 13.06], [-4.2, 4.2, 13.06], [-4.2, 4.2, 16.03], [-2.1, 6.3, 16.03], [-2.1, 6.3, 19.0], [-4.2, 4.2, 19.0], [-4.2, 4.2, 21.98], [-2.1, 6.3, 21.98], [-2.07, 6.31, 25.01], [-4.2, 4.22, 25.08], [-4.32, 4.08, 27.82], [-2.1, 6.35, 28.07], [-2.1, 10.51, 7.13], [-4.2, 8.41, 7.18], [-4.2, 8.4, 9.95], [-2.1, 10.51, 9.91], [-2.1, 10.51, 13.06], [-4.2, 8.41, 13.06], [-4.2, 8.41, 16.03], [-2.1, 10.51, 16.03], [-2.1, 10.51, 19.0], [-4.2, 8.41, 19.0], [-4.2, 8.41, 21.98], [-2.1, 10.51, 21.98], [-2.1, 10.44, 24.97], [-4.2, 8.41, 25.15], [-4.21, 8.41, 28.05], [-2.08, 10.51, 27.72], [-6.3, 6.31, 7.13], [-8.4, 4.21, 7.18], [-4.2, 12.61, 9.95], [-6.3, 6.3, 9.91], [-6.3, 6.3, 13.06], [0.0, 0.0, 13.06], [0.0, 0.0, 16.03], [-6.3, 6.3, 16.03], [-6.3, 6.3, 19.0], [0.0, 0.0, 19.0], [0.0, 0.0, 21.98], [-6.3, 6.3, 21.98], [-6.31, 6.37, 24.97], [-4.21, 12.59, 25.08], [-8.29, 4.33, 27.82], [-6.33, 6.3, 27.72], [2.11, 6.31, 7.13], [0.01, 4.21, 7.18], [0.0, 4.2, 9.95], [2.11, 6.3, 9.91], [2.1, 6.3, 13.06], [0.0, 4.2, 13.06], [0.0, 4.2, 16.03], [2.1, 6.3, 16.03], [2.1, 6.3, 19.0], [0.0, 4.2, 19.0], [0.0, 4.2, 21.98], [2.1, 6.3, 21.98], [2.07, 6.3, 25.01], [-0.02, 4.24, 24.99], [-0.03, 4.14, 28.07], [2.1, 6.26, 28.07], [-2.1, 2.1, 7.13], [0.01, 8.41, 7.18], [0.0, 8.4, 9.95], [-2.1, 2.1, 9.91], [-2.1, 2.1, 13.06], [0.0, 8.41, 13.06], [0.0, 8.41, 16.03], [-2.1, 2.1, 16.03], [-2.1, 2.1, 19.0], [0.0, 8.41, 19.0], [0.0, 8.41, 21.98], [-2.1, 2.1, 21.98], [-2.1, 2.1, 25.02], [0.02, 8.37, 24.98], [0.03, 8.48, 28.07], [-2.1, 2.1, 27.83], [0.0, 6.33, 50.45], [-5.1, 6.64, 50.51], [-1.21, 3.92, 50.51], [1.04, 3.17, 48.85], [-3.16, 5.27, 48.85], [-4.22, 3.17, 47.22], [-2.09, 7.37, 47.22], [-0.01, 6.32, 45.64], [-4.21, 8.42, 45.64], [-5.26, 6.32, 44.04], [-1.06, 4.22, 44.04], [1.04, 3.17, 42.44], [-3.16, 5.27, 42.44], [-4.21, 3.17, 40.84], [-2.11, 7.37, 40.84], [-6.31, 4.22, 39.25], [-4.21, 8.42, 39.25], [-5.26, 6.32, 37.65], [-1.06, 4.22, 37.65], [1.04, 3.17, 36.05], [-3.16, 5.27, 36.05], [-4.24, 3.2, 34.41], [-2.11, 7.36, 34.48], [-6.31, 4.22, 32.7], [-2.11, 2.11, 32.86], [-5.43, 6.52, 31.11], [-0.67, 4.04, 31.24], [-2.86, 5.59, 30.5], [-6.3, 4.23, 50.45], [1.2, 8.74, 50.51], [-3.31, 10.23, 50.51], [-1.06, 9.48, 48.85], [3.15, 7.37, 48.85], [2.08, 5.28, 47.22], [0.01, 1.06, 47.22], [-6.31, 4.22, 45.64], [-2.11, 2.12, 45.64], [1.04, 8.42, 44.04], [-3.16, 10.52, 44.04], [-1.06, 9.47, 42.44], [3.15, 7.37, 42.44], [2.1, 5.27, 40.84], [-0.01, 1.07, 40.84], [-0.01, 6.32, 39.25], [-2.11, 2.12, 39.25], [1.04, 8.42, 37.65], [-3.16, 10.52, 37.65], [-1.06, 9.47, 36.05], [3.15, 7.37, 36.05], [2.1, 5.28, 34.48], [0.02, 1.04, 34.41], [-0.01, 6.32, 32.88], [-4.21, 8.42, 32.89], [0.66, 8.59, 31.23], [-2.99, 10.32, 31.11], [2.85, 7.04, 30.5]], "largest_force_eV_per_A": 0.024}, "notes_on_the_results": {"warnings": ["Spin–orbit coupling may close or invert PbS's gap, so its edges may be out by a few tenths of an eV.", "InSb's bare levels, and so the dipole, are those of its partly filled plane, and may be far from a real surface's. So may the line-up, where the crystals hardly bond.", "Spin–orbit coupling may close or invert InSb's gap, so its edges may be out by a few tenths of an eV.", "Alone, the slab of InSb has rearranged, moving an atom of In by 1.4 Å. Its bare levels are that slab's, and the work is measured against it.", "The comparison with measurements had no search of the whole zone, and took every spin–orbit shift from r²SCAN, so it doesn't test how the edges of PbS and InSb are found here."], "why_null": "Values of other_endings, valence_offset_eV, conduction_offset_eV, interface_dipole_eV and alignment that aren't known to be sound are left out."}, "run_times": ["structure search with the learned potential PET-MAD and D3 (136 atoms): 173 s on 16 vCPUs (AMD EPYC).", "r²SCAN+rVV10 potentials and edges of a bulk crystal in our DFT code, 2 runs (2 atoms): 5 s each on 16 vCPUs (AMD EPYC).", "HSE06 band edges of a bulk crystal in our DFT code, 2 runs (2 atoms): 6 to 8 s each on 16 vCPUs (AMD EPYC).", "r²SCAN+rVV10 relaxation of a slab in our DFT code, 5 runs (56 to 136 atoms): 26 to 521 s each on 16 vCPUs (AMD EPYC, Intel Xeon).", "r²SCAN+rVV10 single point of a slab in our DFT code, 5 runs (56 to 136 atoms): 14 to 185 s each on 16 vCPUs (AMD EPYC, Intel Xeon).", "HSE06 band edges of PbS, at listed points and over the zone, in our DFT code (2 atoms): 9 s on 16 vCPUs (AMD EPYC).", "HSE06 band edges of PbS over the zone, without and with spin–orbit coupling, each started from r²SCAN, in our DFT code (2 atoms): 54 s on 16 vCPUs (Intel Xeon).", "HSE06 band edges of InSb, at listed points and over the zone, in our DFT code (2 atoms): 8 s on 16 vCPUs (AMD EPYC).", "HSE06 band edges of InSb over the zone, without and with spin–orbit coupling, each started from r²SCAN, in our DFT code (2 atoms): 74 s on 16 vCPUs (Intel Xeon)."]}